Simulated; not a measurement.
{"material": "P6₃/mmc Ti₂AlC(0001) on I-42d CuGaSe₂(110)", "family": "metals on semiconductors and insulators", "design": {"substrate": "CuGaSe2", "film": "Ti2AlC", "fit": 1}, "method": "One abrupt interface between two stoichiometric slabs in vacuum, at 0 K, with the film strained to the substrate. Indices are on the axes of each space group's standard setting. Each crystal was relaxed beforehand in r²SCAN+rVV10 in VASP. The learned potential PET-MAD ranked its faces and endings, and with D3 chose the arrangement, and but for magnetic metals and some other magnets set the film's thinning and inner displacements and each slab's far face, which DFT holds as they are. r²SCAN+rVV10 in our DFT code (PAW, 480 eV, dipole correction) relaxed up to 6 Å on each side of the interface, and the same atoms of each slab alone, for up to three pairs of endings. The values are those of the pair with the highest work of separation less the cost of its two cuts, which is the potential's less what the bare slabs gain in DFT. Band edges are those of the unstrained bulk crystals in HSE06, plus any spin–orbit shift from r²SCAN in VASP, lined up by the atoms' potentials in each slab's middle, and followed to the interface along any field there.", "check_against_measurements": {"summary": "The barriers were compared with published measurements on 249 pairs, whatever face was measured and with a pair's two barriers related by its measured gap, and were 0.45 eV off for electrons and 0.53 for holes (root mean square), with the largest misses on wide gaps. Their differences between two substrates under one metal beat predicting none, though for electrons only narrowly without the gaps of over 5 eV, but those between two metals on one substrate didn't: they were 0.44 eV off against 0.38, though 70% of those measured at 0.2 eV or more had the right sign. The works were compared with those of 62 pairs, mostly from liquid drops on ceramics or glass and then raised by 28% (the median by which the solid metals' calculated surface energies exceed their liquids' measured surface tensions), and were 0.76 J/m² too high on average, most of all on nitrides, SiC and diamond, and their differences were worse than predicting none (1.04 against 0.54 J/m²). The dipole is unchecked. Where two metals' barriers were calculated to differ by 0.65 eV or more, the measured difference was typically a third of that, so a ranking of metals is the calculation's, and may not hold in real contacts. The 25 electron barriers that were calculated at 0.6 eV or less, with 1.5 eV or more for holes, were 0.5 eV too low on average. About a fifth of the library was added after this comparison: most of its magnets, ordered alloys and semimetals, every crystal of over 24 atoms, and those with Pr, Nd or a noble gas. Eleven electron barriers with those metals, seven of them Cr's, were then 0.77 eV off, or 0.43 without Cr on BN, which was 2.2 eV too low. Three more were stopped unfinished.", "properties": {"electron barrier": {"bar": "missed, with an error in a change of substrate of 0.63 eV, against a bar of 0.40 and 1.31 for predicting no change", "least_change_taken_as_resolved": "0.65 eV"}, "hole barrier": {"bar": "missed, with an error in a change of substrate of 0.80 eV, against a bar of 0.40 and 1.71 for predicting no change", "least_change_taken_as_resolved": "0.8 eV"}}, "failed": {"a barrier's change between two metals on one substrate": "an error of 0.44 eV, against a bar of 0.40 and 0.38 for predicting no change", "work of separation": "an error in a change of 1.04 J/m², against a bar of 0.45 and 0.54 for predicting no change"}}, "known_limit": "Against measurements of liquid metals on crystals with a gap, this method's works of separation did worse than predicting no change. They are those of ideal, clean faces, and can be many times the measured ones, above all on diamond, SiC and nitrides. Our DFT code often warns that a k-mesh, which is shifted off Γ, lacks the crystal's symmetry. For 107 bulk crystals with that warning, the HSE06 gaps were within 0.1 eV of VASP's. Its effect on the slabs is untested.", "warnings": ["Nothing tests how far the two crystals would react in time, or whether this interface could be grown. Other faces, endings or oxygen contents can give very different values."], "caution": "Some of these results are doubtful; see the notes after them.", "substrate": {"formula": "CuGaSe2", "space_group": "I-42d", "lattice_lengths_A": [5.594, 5.594, 11.04], "face": "(110)", "cells_in_the_ending": 1, "outer_planes_before_relaxing": "CuGaSe₂, CuGaSe₂ at 2.0 Å", "on_the_relaxed_bare_face": "each element's outermost atom lies at a depth of 0.0 Å for Se, 0.9 Å for Ga and 0.9 Å for Cu", "hse06_gap_eV": 1.36, "r2scan_rvv10_gap_without_spin_orbit_coupling_eV": 0.59, "spin_orbit_coupling_included": true, "bare_ionisation_energy_eV": 5.6, "bare_electron_affinity_eV": 4.23}, "film": {"formula": "Ti2AlC", "space_group": "P6_3/mmc", "lattice_lengths_A": [3.052, 3.052, 13.682], "face": "(0001)", "cells_in_the_ending": 1, "outer_planes_before_relaxing": "Ti, C at 1.1 Å, Ti at 2.3 Å", "on_the_relaxed_bare_face": "each element's outermost atom lies at a depth of 0.0 Å for Ti, 1.1 Å for C and 4.6 Å for Al", "note": "The lattice lengths are the unstrained crystal's, and the bare levels the strained film's.", "bare_work_function_eV": 4.8}, "fit": "11 cells of Ti₂AlC(0001) on 2 of CuGaSe₂(110), with [5-4-10] along [1-10], in 87.3 Å² and 184 atoms; the film is strained by +2.1% and −3.6% in the plane and +0.5% along its normal", "values": {"electron_barrier_eV": 0.02, "hole_barrier_eV": 1.34, "work_of_separation_J_per_m2": 2.96, "shortest_distance_across_A": 2.5, "interface_dipole_eV": 0.54}, "standard_errors": {"electron_barrier_eV": 0.2, "hole_barrier_eV": 0.2, "interface_dipole_eV": 0.2}, "definitions": {"electron_barrier_eV": "The substrate's conduction edge less the Fermi level.", "hole_barrier_eV": "The Fermi level less the substrate's valence edge.", "work_of_separation_J_per_m2": "The energy to part the interface into two relaxed slabs, with the film still strained.", "shortest_distance_across_A": "The shortest distance between an atom of the substrate and one of the film.", "interface_dipole_eV": "How far joining raises the film's levels against the substrate's, from where a common vacuum level puts them.", "standard_errors": "Rough allowances for tied endings, a field in a slab, charge in r²SCAN's bands or a semimetal's gap on the k-mesh. They aren't statistical, and leave out the method's own error."}, "search": ["the learned potential PET-MAD, with D3's dispersion, relaxed 64 placings of 2 pairs of endings, and has a work of separation of 3.22 J/m² for this one", "CuGaSe₂ ends, before relaxing and in one cell of its face, in CuGaSe₂, CuGaSe₂ at 2.0 Å", "Ti₂AlC ends, before relaxing and in one cell of its face, in Ti, C at 1.1 Å, Ti at 2.3 Å"], "other_endings": [], "bonding": "shortest distance across 2.50 Å (Ti–Cu, the film's atom first); contacts within 1.17 times their covalent radii and 0.7 Å of both atoms' shortest: Ti–Cu 6.9 per nm² at 2.50–3.21 Å, Ti–Se 13.7 per nm² at 2.51–2.86 Å, Ti–Ga 6.9 per nm² at 2.60–2.84 Å", "structure": {"cell_A": [[4.608, 6.431, 0.0], [-8.974, 6.431, 0.0], [0.0, 0.0, 50.4]], "symbols": "Se Cu Ga Se Se Cu Ga Se Se Cu Ga Se Se Cu Ga Se Se Cu Ga Se Se Cu Ga Se Se Cu Ga Se Se Cu Ga Se Se Cu Ga Se Se Cu Ga Se Se Cu Ga Se Se Cu Ga Se Se Cu Ga Se Se Cu Ga Se Se Cu Ga Se Se Cu Ga Se Se Cu Ga Se Se Cu Ga Se Se Cu Ga Se Se Cu Ga Se Se Cu Ga Se Se Cu Ga Se Se Cu Ga Se Se Cu Ga Se Al Ti C Ti Al Ti C Ti Al Ti C Ti Al Ti C Ti Al Ti C Ti Al Ti C Ti Al Ti C Ti Al Ti C Ti Al Ti C Ti Al Ti C Ti Al Ti C Ti Al Ti C Ti Al Ti C Ti Al Ti C Ti Al Ti C Ti Al Ti C Ti Al Ti C Ti Al Ti C Ti Al Ti C Ti Al Ti C Ti Al Ti C Ti Al Ti C Ti", "substrate_atoms": 96, "positions_from_the_learned_potential_A": [[-1.15, 5.7, 7.7], [-3.68, 9.84, 8.3], [-5.9, 6.82, 8.28], [-5.58, 8.9, 7.36], [0.1, 2.42, 9.71], [-6.47, 9.46, 9.5], [-2.25, 6.43, 9.7], [2.31, 5.52, 9.71], [-5.54, 8.83, 11.64], [-5.59, 6.42, 11.65], [-3.25, 9.66, 11.67], [-1.07, 5.65, 11.69], [2.34, 5.64, 13.63], [-2.18, 6.43, 13.65], [2.3, 3.22, 13.65], [0.02, 2.4, 13.66], [-1.07, 5.61, 15.61], [-3.27, 9.65, 15.62], [-5.58, 6.43, 15.62], [-5.54, 8.85, 15.64], [0.04, 2.42, 17.59], [2.3, 3.22, 17.6], [-2.18, 6.43, 17.6], [2.33, 5.61, 17.62], [-5.56, 8.83, 19.56], [-5.58, 6.43, 19.58], [-3.27, 9.65, 19.58], [-1.05, 5.64, 19.59], [2.34, 5.64, 21.54], [-2.18, 6.43, 21.56], [2.3, 3.22, 21.56], [0.02, 2.4, 21.57], [-1.07, 5.61, 23.52], [-3.27, 9.65, 23.53], [-5.58, 6.43, 23.53], [-5.54, 8.85, 23.55], [0.02, 2.38, 25.51], [2.18, 3.35, 25.32], [-2.16, 6.42, 25.5], [2.25, 5.7, 25.59], [-5.67, 8.95, 27.27], [-5.65, 6.56, 27.37], [-3.35, 9.49, 27.4], [-1.01, 5.64, 27.5], [2.52, 5.99, 29.65], [-3.86, 11.58, 29.62], [-5.76, 9.66, 29.57], [-0.21, 2.75, 29.69], [-7.94, 5.7, 7.7], [-1.49, 3.41, 8.3], [0.89, 6.82, 8.28], [-3.4, 2.47, 7.36], [-2.09, 8.85, 9.71], [0.32, 9.46, 9.5], [4.54, 6.43, 9.7], [-4.49, 5.52, 9.71], [1.25, 8.83, 11.64], [1.21, 6.42, 11.65], [-1.07, 3.23, 11.67], [-7.86, 5.65, 11.69], [-4.45, 5.64, 13.63], [-0.0, 0.0, 13.65], [0.12, 9.65, 13.65], [-2.16, 8.83, 13.66], [-3.25, 12.05, 15.61], [-1.09, 3.22, 15.62], [1.21, 6.43, 15.62], [-3.36, 2.42, 15.64], [-2.14, 8.85, 17.59], [-4.49, 3.22, 17.6], [-0.0, 0.0, 17.6], [-4.47, 5.61, 17.62], [1.23, 8.83, 19.56], [1.21, 6.43, 19.58], [-1.09, 3.22, 19.58], [-7.84, 5.64, 19.59], [-4.45, 5.64, 21.54], [-0.0, 0.0, 21.56], [-4.49, 3.22, 21.56], [-2.16, 8.83, 21.57], [-3.25, 12.05, 23.52], [-1.09, 3.22, 23.53], [1.21, 6.43, 23.53], [-3.36, 2.42, 23.55], [-2.08, 8.82, 25.49], [-4.45, 3.25, 25.5], [4.55, 6.38, 25.48], [-4.45, 5.64, 25.56], [-3.4, 2.49, 27.51], [1.24, 6.53, 27.66], [-1.12, 3.22, 27.44], [-3.21, 11.92, 27.38], [-5.64, 6.41, 29.79], [-2.28, 5.76, 29.52], [-3.63, 3.68, 29.61], [-2.71, 8.3, 29.62], [0.62, 1.31, 43.04], [-1.15, 1.12, 40.8], [-4.42, 12.62, 39.63], [0.65, 1.33, 38.48], [-1.12, 1.14, 36.22], [0.65, 1.32, 33.96], [-4.44, 12.64, 32.81], [-1.15, 1.12, 31.6], [0.24, 4.23, 43.04], [-1.52, 4.05, 40.8], [-0.43, 2.69, 39.63], [0.27, 4.25, 38.48], [-1.5, 4.06, 36.22], [0.26, 4.25, 33.97], [-0.44, 2.68, 32.84], [-1.54, 4.03, 31.63], [2.74, 5.99, 43.04], [0.97, 5.8, 40.8], [2.06, 4.44, 39.63], [2.77, 6.0, 38.48], [1.0, 5.82, 36.22], [2.77, 6.0, 33.97], [2.03, 4.44, 32.82], [0.97, 5.81, 31.68], [-2.62, 5.4, 43.04], [-4.39, 5.22, 40.8], [-3.3, 3.86, 39.63], [-2.59, 5.42, 38.48], [-4.36, 5.23, 36.22], [-2.59, 5.42, 33.97], [-3.29, 3.84, 32.84], [-4.35, 5.21, 31.63], [-0.13, 7.15, 43.04], [-1.89, 6.97, 40.8], [-0.81, 5.61, 39.63], [-0.1, 7.17, 38.48], [-1.87, 6.99, 36.22], [-0.11, 7.17, 33.97], [-0.82, 5.6, 32.81], [-1.9, 6.98, 31.72], [-2.25, 2.48, 43.04], [0.6, 8.72, 40.8], [1.68, 7.36, 39.63], [-2.22, 2.5, 38.48], [0.62, 8.74, 36.22], [-2.21, 2.48, 33.96], [1.7, 7.35, 32.81], [0.58, 8.72, 31.76], [-5.49, 6.57, 43.04], [-7.25, 6.39, 40.8], [-6.17, 5.02, 39.63], [-5.46, 6.59, 38.48], [-7.23, 6.4, 36.22], [-5.44, 6.6, 33.95], [-6.16, 5.03, 32.8], [-7.23, 6.36, 31.7], [-3.0, 8.32, 43.04], [-4.76, 8.14, 40.8], [-3.67, 6.78, 39.63], [-2.97, 8.34, 38.48], [-4.74, 8.15, 36.22], [-2.98, 8.36, 33.96], [-3.67, 6.79, 32.79], [-4.75, 8.14, 31.59], [-0.51, 10.08, 43.04], [-2.27, 9.89, 40.8], [-1.18, 8.53, 39.63], [-5.08, 3.67, 38.48], [-2.25, 9.91, 36.22], [-5.09, 3.68, 33.97], [-1.2, 8.56, 32.81], [-2.3, 9.91, 31.61], [-5.86, 9.49, 43.04], [1.35, 2.88, 40.8], [-6.54, 7.95, 39.63], [-5.83, 9.51, 38.48], [1.37, 2.89, 36.22], [-5.82, 9.51, 33.96], [-6.53, 7.94, 32.81], [1.36, 2.86, 31.7], [-3.37, 11.25, 43.04], [-5.14, 11.06, 40.8], [-4.05, 9.7, 39.63], [-3.34, 11.27, 38.48], [-5.11, 11.08, 36.22], [-3.35, 11.27, 33.96], [-4.05, 9.71, 32.78], [-5.18, 11.08, 31.68]], "relaxed_positions_A": [[-1.15, 5.7, 7.7], [-3.68, 9.84, 8.3], [-5.9, 6.82, 8.28], [-5.58, 8.9, 7.36], [0.1, 2.42, 9.71], [-6.47, 9.46, 9.5], [-2.25, 6.43, 9.7], [2.31, 5.52, 9.71], [-5.54, 8.83, 11.64], [-5.59, 6.42, 11.65], [-3.25, 9.66, 11.67], [-1.07, 5.65, 11.69], [2.34, 5.64, 13.63], [-2.18, 6.43, 13.65], [2.3, 3.22, 13.65], [0.02, 2.4, 13.66], [-1.07, 5.61, 15.61], [-3.27, 9.65, 15.62], [-5.58, 6.43, 15.62], [-5.54, 8.85, 15.64], [0.04, 2.42, 17.59], [2.3, 3.22, 17.6], [-2.18, 6.43, 17.6], [2.33, 5.61, 17.62], [-5.56, 8.83, 19.56], [-5.58, 6.43, 19.58], [-3.27, 9.65, 19.58], [-1.05, 5.64, 19.59], [2.34, 5.64, 21.54], [-2.18, 6.43, 21.56], [2.3, 3.22, 21.56], [0.02, 2.4, 21.57], [-1.07, 5.61, 23.52], [-3.27, 9.65, 23.53], [-5.58, 6.43, 23.53], [-5.54, 8.85, 23.55], [0.05, 2.38, 25.48], [2.22, 3.34, 25.38], [-2.16, 6.42, 25.51], [2.26, 5.69, 25.58], [-5.67, 8.94, 27.33], [-5.66, 6.57, 27.38], [-3.33, 9.48, 27.46], [-0.96, 5.63, 27.46], [2.45, 6.06, 29.69], [-3.87, 11.57, 29.64], [-5.8, 9.7, 29.61], [-0.16, 2.75, 29.71], [-7.94, 5.7, 7.7], [-1.49, 3.41, 8.3], [0.89, 6.82, 8.28], [-3.4, 2.47, 7.36], [-2.09, 8.85, 9.71], [0.32, 9.46, 9.5], [4.54, 6.43, 9.7], [-4.49, 5.52, 9.71], [1.25, 8.83, 11.64], [1.21, 6.42, 11.65], [-1.07, 3.23, 11.67], [-7.86, 5.65, 11.69], [-4.45, 5.64, 13.63], [0.0, 0.0, 13.65], [0.12, 9.65, 13.65], [-2.16, 8.83, 13.66], [-3.25, 12.05, 15.61], [-1.09, 3.22, 15.62], [1.21, 6.43, 15.62], [-3.36, 2.42, 15.64], [-2.14, 8.85, 17.59], [-4.49, 3.22, 17.6], [0.0, 0.0, 17.6], [-4.47, 5.61, 17.62], [1.23, 8.83, 19.56], [1.21, 6.43, 19.58], [-1.09, 3.22, 19.58], [-7.84, 5.64, 19.59], [-4.45, 5.64, 21.54], [0.0, 0.0, 21.56], [-4.49, 3.22, 21.56], [-2.16, 8.83, 21.57], [-3.25, 12.05, 23.52], [-1.09, 3.22, 23.53], [1.21, 6.43, 23.53], [-3.36, 2.42, 23.55], [-2.09, 8.83, 25.49], [-4.46, 3.25, 25.51], [4.56, 6.39, 25.49], [-4.45, 5.64, 25.56], [-3.39, 2.55, 27.54], [1.26, 6.59, 27.62], [-1.09, 3.2, 27.45], [-3.21, 11.94, 27.38], [-5.59, 6.36, 29.81], [-2.08, 5.76, 29.56], [-3.53, 3.76, 29.67], [-2.71, 8.3, 29.66], [0.61, 1.33, 43.08], [-1.15, 1.15, 40.84], [-4.43, 12.65, 39.67], [0.64, 1.35, 38.52], [-1.13, 1.16, 36.26], [0.61, 1.33, 33.99], [-4.47, 12.65, 32.83], [-1.19, 1.13, 31.63], [0.23, 4.26, 43.08], [-1.53, 4.07, 40.84], [-0.44, 2.71, 39.67], [0.27, 4.27, 38.52], [-1.51, 4.09, 36.26], [0.23, 4.25, 33.99], [-0.47, 2.69, 32.84], [-1.58, 4.05, 31.67], [2.73, 6.01, 43.08], [0.96, 5.83, 40.84], [2.05, 4.46, 39.67], [2.76, 6.03, 38.52], [0.99, 5.84, 36.26], [2.73, 6.0, 33.99], [2.0, 4.45, 32.83], [0.9, 5.81, 31.69], [-2.63, 5.43, 43.08], [-4.4, 5.24, 40.84], [-3.31, 3.88, 39.67], [-2.6, 5.44, 38.52], [-4.37, 5.26, 36.26], [-2.63, 5.41, 34.01], [-3.33, 3.83, 32.87], [-4.4, 5.2, 31.71], [-0.14, 7.18, 43.08], [-1.9, 6.99, 40.84], [-0.82, 5.63, 39.67], [-0.11, 7.2, 38.52], [-1.88, 7.01, 36.26], [-0.14, 7.17, 34.01], [-0.87, 5.6, 32.86], [-1.92, 6.97, 31.75], [-2.26, 2.5, 43.08], [0.59, 8.75, 40.84], [1.67, 7.39, 39.67], [-2.23, 2.52, 38.52], [0.61, 8.76, 36.26], [-2.24, 2.48, 33.99], [1.64, 7.35, 32.82], [0.54, 8.72, 31.75], [-5.5, 6.59, 43.08], [-7.26, 6.41, 40.84], [-6.18, 5.05, 39.67], [-5.47, 6.61, 38.52], [-7.24, 6.43, 36.26], [-5.48, 6.6, 33.99], [-6.2, 5.04, 32.83], [-7.27, 6.36, 31.71], [-3.01, 8.35, 43.08], [-4.77, 8.16, 40.84], [-3.68, 6.8, 39.67], [-2.98, 8.37, 38.52], [-4.75, 8.18, 36.26], [-3.01, 8.36, 33.99], [-3.71, 6.78, 32.82], [-4.78, 8.12, 31.63], [-0.52, 10.1, 43.08], [-2.28, 9.92, 40.84], [-1.19, 8.56, 39.67], [-5.09, 3.69, 38.52], [-2.25, 9.93, 36.26], [-5.13, 3.68, 34.0], [-1.24, 8.56, 32.83], [-2.34, 9.93, 31.64], [-5.87, 9.52, 43.08], [1.34, 2.9, 40.84], [-6.55, 7.97, 39.67], [-5.84, 9.54, 38.52], [1.36, 2.92, 36.26], [-5.85, 9.52, 33.99], [-6.57, 7.95, 32.82], [1.32, 2.87, 31.73], [-3.38, 11.27, 43.08], [-5.15, 11.09, 40.84], [-4.06, 9.73, 39.67], [-3.35, 11.29, 38.52], [-5.12, 11.1, 36.26], [-3.38, 11.27, 33.99], [-4.08, 9.71, 32.8], [-5.18, 11.1, 31.71]], "largest_force_eV_per_A": 0.074}, "notes_on_the_results": {"warnings": ["The Fermi level has reached r²SCAN's own conduction band, whose carriers hold it back, so the barriers are less sure. The edges are read just behind the relaxed atoms.", "The joined cell has rearranged, moving an atom of Se in CuGaSe₂ by 1.4 Å, and another search could end elsewhere.", "The crystals have begun to react or mix, and the values include that. These atoms have lost at least half of their shortest bonds to their own crystal, and are bonded to the other: 1 Se of CuGaSe₂ (from Ga to Ti), 1 Se of CuGaSe₂ (from Cu to Ti) and 1 Ga of CuGaSe₂ (from Se to Ti)."]}, "run_times": ["structure search with the learned potential PET-MAD and D3 (184 atoms): 478 s on 16 vCPUs (Intel Xeon).", "r²SCAN+rVV10 potentials and edges of a bulk crystal in our DFT code (8 atoms): 7 s on 16 vCPUs (AMD EPYC).", "HSE06 band edges of a bulk crystal in our DFT code (8 atoms): 14 s on 16 vCPUs (AMD EPYC).", "r²SCAN+rVV10 relaxation of a slab in our DFT code, 3 runs (88 to 184 atoms): 95 to 633 s each on 16 vCPUs (AMD EPYC).", "r²SCAN+rVV10 single point of a slab in our DFT code (184 atoms): 686 s on 60 vCPUs (Intel Xeon).", "r²SCAN+rVV10 single point of a slab in our DFT code, 2 runs (88 to 96 atoms): 83 to 227 s each on 16 vCPUs (AMD EPYC)."]}